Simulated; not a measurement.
{"formula": "YScBr6", "space_group": "C2", "property": "effective masses", "method": {"name": "r²SCAN+rVV10 without spin–orbit coupling or phonons, as the bare bands' conductivity masses, averaged over each edge's carriers at 300 K", "program": "The DFT code and BoltzTraP2 26.3.1", "known_error": "In our tests against HSE06 with spin–orbit coupling, r²SCAN's mean masses were 8% off for the electrons of 12 semiconductors and 13% off for the holes of nine, which were mostly too light."}, "notes": ["The layers lie in the ab plane.", "A carrier's mass is the harmonic mean over directions.", "The distance to the next band is the least at one k-point, among the states within 0.1 eV of the edge.", "Coordinates of k are in the reciprocal axes of the conventional cell.", "The remaining notes are on the crystal's structure and ground state.", "The gap of a halide in r²SCAN+rVV10 is typically 25 to 35% too narrow, by our tests."], "structure": {"cell": {"a": 6.873, "b": 11.89, "c": 6.714, "beta": 109.85}, "sites": [["Y", "2a", 0, 0, 0], ["Sc", "2a", 0, 0.3327, 0], ["Br", "4c", 0.23, 0.1739, 0.249], ["Br", "4c", 0.2343, 0.3363, 0.7577], ["Br", "4c", 0.2439, 0.488, 0.2451]], "relaxed_in": "r²SCAN+rVV10", "starting_structure": "a guess, made by putting other elements into another crystal's structure, and relaxing or resizing it with learned potentials"}, "values": {"electron_mass_mₑ": 2.4, "electron_masses_by_direction_mₑ": {"at 13° from [101]": 2.0, "along b": 2.1, "at 15° from [10−1]": 3.5}, "electron_mass_within_layers_mₑ": 2.3, "electron_density_of_states_mass_mₑ": 2.8, "effective_density_of_conduction_states_at_300_K_per_cm3": 1.2e+20, "conduction_bottom_at": "zone-boundary point k = (0, 1, 0)", "distance_to_the_next_conduction_band_eV": 0.05, "hole_mass_mₑ": 1.7, "hole_masses_by_direction_mₑ": {"at 8° from the normal to the ab plane": 0.8, "at 8° from a": 2.9, "along b": 7.5}, "hole_mass_within_layers_mₑ": 4.0, "hole_density_of_states_mass_mₑ": 4.0, "effective_density_of_valence_states_at_300_K_per_cm3": 2e+20, "valence_top_at": "Γ", "distance_to_the_next_valence_band_eV": 0.07}, "ground_state": {"method": "r²SCAN+rVV10", "program": "dft", "energy_above_hull_meV_per_atom": 4, "magnetic_order": "none"}, "notes_on_the_results": {"notes": ["The valence band comes within 0.02 eV of its top at the zone-boundary point k = (0, 1, 0) too."]}, "run_times": {"this_property": ["r²SCAN+rVV10 single point with band energies, 5 runs (8 atoms, 36 k-points): from 7 s (bands at 68 k-points) to 18 s (bands at 320 k-points) on 16 vCPUs, summing to 59 s.", "BoltzTraP2, band interpolation and Boltzmann transport (8 atoms, 8 bands, 584 irreducible k-points): 8 s on 4 vCPUs (Intel Xeon).", "Together these used 16 vCPU-minutes."]}}